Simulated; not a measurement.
{"formula": "Fr2NaIrF6", "space_group": "Fm-3m", "property": "Bader charges", "method": {"name": "r²SCAN, with Bader's analysis of the density", "program": "our DFT code", "known_error": "In our tests on over 100 crystals, our DFT code's and VASP's mean charges of an element differed by 0.01 e in the median, and by about 0.3 e at most, in perchlorates, where our DFT code's match a calculation with all the electrons."}, "notes": ["A Bader charge is not an oxidation state: in a salt it's usually smaller, and in an alloy it also counts how the atoms share the space.", "Our own script averages the atoms' charges, and gives any maximum of the density on a bond between two like atoms of a non-metal or metalloid to those atoms.", "The values leave out spin–orbit coupling.", "The remaining notes are on the crystal's structure and ground state.", "Nearly all the compounds of Fr from which the hull is built are copies of like elements' compounds, so a missing competing phase is likelier than usual.", "In our tests on compounds of Rh, Ir, Pd, Pt or Au with oxygen or a halogen, the gap in r²SCAN was typically 30 to 50% narrower than HSE06's, which may itself be too wide.", "With spin–orbit coupling a gap in r²SCAN is usually too narrow, so it needn't be nearer the real one than the gap without."], "structure": {"cell": {"a": 8.887}, "sites": [["Fr", "8c", 0.25, 0.25, 0.25], ["Na", "4a", 0, 0, 0], ["Ir", "4b", 0.5, 0.5, 0.5], ["F", "24e", 0.271, 0, 0]], "relaxed_in": "r²SCAN", "starting_structure": "a guess, made by putting other elements into another crystal's structure, with its cell estimated from like compounds, by learned potentials and a fit to DFT's volumes"}, "values": {"mean_charges_e": {"Fr": 0.94, "Na": 0.92, "Ir": 1.69, "F": -0.75}, "mean_basin_volumes_Å3": {"Fr": 33.8, "Na": 8.9, "Ir": 13.6, "F": 14.2}}, "ground_state": {"method": "r²SCAN", "program": "our DFT code", "energy_above_hull_meV_per_atom": 2, "magnetic_order": "none"}, "run_times": {"this_property": ["Our DFT code, r²SCAN single point with Bader charges (10 atoms, 6×6×6 k-mesh): 13 s on 4 vCPUs (Intel Xeon)."]}}